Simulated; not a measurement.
{"material": "Cc Cu₂GeS₃(010) on F-43m AlSb(110)", "family": "junctions of semiconductors and insulators", "design": {"substrate": "AlSb", "film": "Cu2GeS3", "fit": 1}, "method": "One abrupt interface between two stoichiometric slabs in vacuum, at 0 K, with the film strained to the substrate. Indices are on the axes of each space group's standard setting. Each crystal was relaxed beforehand in r²SCAN+rVV10 in VASP. The learned potential PET-MAD ranked its faces and endings, and with D3 chose the arrangement, and but for magnetic metals and some other magnets set the film's thinning and inner displacements and each slab's far face, which DFT holds as they are. r²SCAN+rVV10 in our DFT code (PAW, 480 eV, dipole correction) relaxed up to 6 Å on each side of the interface, and the same atoms of each slab alone, for up to three pairs of endings. The values are those of the pair with the highest work of separation less the cost of its two cuts, which is the potential's less what the bare slabs gain in DFT. Band edges are those of the unstrained bulk crystals in HSE06, plus any spin–orbit shift from r²SCAN in VASP, lined up by the atoms' potentials in each slab's middle, and followed to the interface along any field there.", "check_against_measurements": {"summary": "The valence offsets were compared with published measurements on 103 pairs, whatever face was measured, and the conduction offsets on 40, many of them derived from measured gaps. They were 0.91 and 0.93 eV off (root mean square). Half of the valence offsets were within 0.38 eV, but 19 missed by over 1 eV, and the worst by 3.9 eV. Sorted afterwards, those with a face that is said to be made neutral by a partly filled plane, or with a warning of a field, did no better than predicting no change, and those with a gap of over 6 eV were about 1.2 eV off. The work and the dipole are unchecked. About a fifth of the library was added after this comparison: most of its magnets, ordered alloys and semimetals, every crystal of over 24 atoms, and those with Pr, Nd or a noble gas.", "properties": {"valence offset": {"bar": "missed, with a mean error in a change of 0.92 eV, against a bar of 0.35 and 1.76 for predicting no change", "least_change_taken_as_resolved": "0.95 eV"}, "conduction offset": {"bar": "missed, with a mean error in a change of 0.70 eV, against a bar of 0.35 and 1.42 for predicting no change", "least_change_taken_as_resolved": "0.95 eV"}}}, "known_limit": "Our DFT code often warns that a k-mesh, which is shifted off Γ, lacks the crystal's symmetry. For 107 bulk crystals with that warning, the HSE06 gaps were within 0.1 eV of VASP's. Its effect on the slabs is untested.", "warnings": ["Nothing tests how far the two crystals would react in time, or whether this interface could be grown. Other faces, endings or oxygen contents can give very different values."], "substrate": {"formula": "AlSb", "space_group": "F-43m", "lattice_lengths_A": [6.165, 6.165, 6.165], "face": "(110)", "cells_in_the_ending": 1, "outer_planes_before_relaxing": "AlSb, AlSb at 2.2 Å", "on_the_relaxed_bare_face": "each element's outermost atom lies at a depth of 0.0 Å for Sb and 0.8 Å for Al", "hse06_gap_eV": 1.55, "r2scan_rvv10_gap_without_spin_orbit_coupling_eV": 1.45, "spin_orbit_coupling_included": true, "bare_ionisation_energy_eV": 5.07, "bare_electron_affinity_eV": 3.51}, "film": {"formula": "Cu2GeS3", "space_group": "Cc", "lattice_lengths_A": [6.401, 11.17, 6.419], "face": "(010)", "cells_in_the_ending": 1, "outer_planes_before_relaxing": "CuGeS₂, Cu₂S₂ at 1.9 Å", "on_the_relaxed_bare_face": "each element's outermost atom lies at a depth of 0.0 Å for S, 0.7 Å for Ge and 0.7 Å for Cu", "note": "The lattice lengths are the unstrained crystal's, and the bare levels the strained film's.", "hse06_gap_eV": 1.23, "r2scan_rvv10_gap_without_spin_orbit_coupling_eV": 0.46, "spin_orbit_coupling_included": true, "bare_ionisation_energy_eV": 5.74, "bare_electron_affinity_eV": 4.51}, "fit": "2 cells of Cu₂GeS₃(010) on 3 of AlSb(110), with [101] along [1-1-2], in 80.6 Å² and 162 atoms; the film is strained by +2.3% and +1.5% in the plane and −1.5% along its normal", "values": {"valence_offset_eV": 0.09, "conduction_offset_eV": -0.24, "work_of_separation_J_per_m2": 0.92, "shortest_distance_across_A": 2.25, "interface_dipole_eV": 0.76, "alignment": "between types I and II, as the two valence edges are nearly level"}, "standard_errors": {}, "definitions": {"valence_offset_eV": "The film's valence edge less the substrate's.", "conduction_offset_eV": "The film's conduction edge less the substrate's.", "work_of_separation_J_per_m2": "The energy to part the interface into two relaxed slabs, with the film still strained.", "shortest_distance_across_A": "The shortest distance between an atom of the substrate and one of the film.", "interface_dipole_eV": "How far joining raises the film's levels against the substrate's, from where a common vacuum level puts them."}, "search": ["the learned potential PET-MAD, with D3's dispersion, relaxed 32 placings, and has a work of separation of 0.94 J/m² for this one", "AlSb ends, before relaxing and in one cell of its face, in AlSb, AlSb at 2.2 Å", "Cu₂GeS₃ ends, before relaxing and in one cell of its face, in CuGeS₂, Cu₂S₂ at 1.9 Å"], "other_endings": [], "bonding": "shortest distance across 2.25 Å (S–Al, the film's atom first); contacts within 1.17 times their covalent radii and 0.7 Å of both atoms' shortest: S–Al 2.5 per nm² at 2.25–2.34 Å, S–Sb 2.5 per nm² at 2.50–2.54 Å, Ge–Al 1.2 per nm² at 2.54 Å, Cu–Sb 1.2 per nm² at 2.63 Å, Cu–Al 2.5 per nm² at 2.76–2.81 Å", "structure": {"cell_A": [[4.359, 6.165, 0.0], [-8.719, 6.165, 0.0], [0.0, 0.0, 57.6]], "symbols": "Al Sb Al Sb Al Sb Al Sb Al Sb Al Sb Al Sb Al Sb Al Sb Al Sb Al Sb Al Sb Al Sb Al Sb Al Sb Al Sb Al Sb Al Sb Al Sb Al Sb Al Sb Al Sb Al Sb Al Sb Al Sb Al Sb Al Sb Al Sb Al Sb Al Sb Al Sb Al Sb Al Sb S S Cu Ge S Cu Cu S Ge Cu S S S S Cu Ge S Cu Cu S Ge Cu S S S S Cu Ge S Cu Cu S Ge Cu S S S S Cu Ge S Cu Cu S Ge Cu S S S S Cu Ge S Cu Cu S Ge Cu S S S S Cu Ge S Cu Cu S Ge Cu S S S S Cu Ge S Cu Cu S Ge Cu S S S S Cu Ge S Cu Cu S Ge Cu S S", "substrate_atoms": 66, "positions_from_the_learned_potential_A": [[-4.37, 6.65, 7.4], [-2.18, 7.9, 6.59], [-2.18, 9.22, 8.92], [-4.36, 10.77, 9.06], [-4.36, 6.19, 11.22], [-2.18, 7.74, 11.17], [-2.18, 9.25, 13.38], [-4.36, 10.79, 13.38], [-4.36, 6.17, 15.56], [-2.18, 7.71, 15.56], [-2.18, 9.25, 17.74], [-4.36, 10.79, 17.74], [-4.36, 6.17, 19.91], [-2.18, 7.71, 19.91], [-2.18, 9.25, 22.09], [-4.36, 10.79, 22.09], [-4.4, 6.1, 24.32], [-2.21, 7.65, 24.25], [-2.2, 9.15, 26.42], [-4.32, 10.71, 26.29], [-4.77, 6.15, 28.59], [-2.34, 7.47, 28.56], [-0.01, 0.49, 7.4], [-6.54, 7.9, 6.59], [-6.54, 9.22, 8.92], [0.0, 4.61, 9.06], [-0.0, 0.02, 11.22], [-6.54, 7.74, 11.17], [-6.54, 9.25, 13.38], [0.0, 4.62, 13.38], [0.0, 0.0, 15.56], [-6.54, 7.71, 15.56], [-6.54, 9.25, 17.74], [0.0, 4.62, 17.74], [-8.72, 6.17, 19.91], [-6.54, 7.71, 19.91], [2.18, 3.08, 22.09], [0.0, 4.62, 22.09], [0.02, 0.03, 24.21], [-6.53, 7.71, 24.25], [2.15, 3.13, 26.38], [0.01, 4.75, 26.46], [-8.39, 6.13, 28.34], [-6.61, 8.03, 28.63], [-0.01, 6.65, 7.4], [-2.18, 1.73, 6.59], [-2.18, 3.06, 8.92], [-4.36, 4.61, 9.06], [-0.0, 6.19, 11.22], [-2.18, 1.57, 11.17], [-2.18, 3.08, 13.38], [-4.36, 4.62, 13.38], [0.0, 6.17, 15.56], [-2.18, 1.54, 15.56], [-2.18, 3.08, 17.74], [-4.36, 4.62, 17.74], [0.0, 6.17, 19.91], [-2.18, 1.54, 19.91], [-2.18, 3.08, 22.09], [-4.36, 4.62, 22.09], [0.01, 6.21, 24.24], [-2.16, 1.58, 24.32], [-2.12, 3.18, 26.47], [-4.41, 4.52, 26.51], [0.12, 6.19, 28.72], [-1.94, 1.38, 28.46], [-4.48, 11.5, 51.01], [-6.7, 8.32, 50.93], [2.39, 4.28, 50.28], [0.15, 1.22, 50.35], [-1.26, 2.26, 49.04], [-3.48, 10.73, 49.06], [0.93, 7.63, 49.0], [-5.64, 5.32, 48.95], [2.05, 4.64, 47.19], [-0.2, 1.43, 47.17], [-4.54, 11.46, 47.15], [-6.74, 8.43, 47.15], [-5.65, 5.34, 45.31], [-1.27, 2.22, 45.3], [-3.47, 10.68, 45.3], [0.97, 7.71, 45.27], [-6.72, 8.39, 43.5], [2.02, 4.51, 43.49], [-0.15, 1.42, 43.46], [-4.54, 11.47, 43.45], [-3.39, 10.8, 41.69], [0.89, 7.6, 41.65], [-5.63, 5.3, 41.65], [-1.29, 2.26, 41.64], [-4.56, 11.51, 39.81], [-6.72, 8.38, 39.79], [1.98, 4.52, 39.8], [-0.12, 1.55, 39.76], [-1.27, 2.22, 38.0], [-3.43, 10.67, 37.98], [0.94, 7.59, 37.96], [-5.63, 5.31, 37.95], [2.06, 4.63, 36.18], [-0.2, 1.43, 36.15], [-4.54, 11.46, 36.15], [-6.74, 8.42, 36.13], [-5.69, 5.35, 34.32], [-1.25, 2.2, 34.28], [-3.5, 10.69, 34.27], [0.98, 7.7, 34.29], [-6.71, 8.42, 32.48], [2.08, 4.59, 32.4], [-0.11, 1.36, 32.48], [-4.45, 11.43, 32.34], [-3.37, 10.96, 30.41], [0.97, 7.07, 31.25], [-5.43, 5.24, 30.65], [-1.51, 2.14, 30.8], [-2.3, 5.33, 51.01], [-0.16, 8.32, 50.93], [-4.15, 4.28, 50.28], [-2.03, 7.38, 50.35], [-3.44, 8.42, 49.04], [-1.3, 4.57, 49.06], [-5.61, 7.63, 49.0], [0.9, 5.32, 48.95], [-4.48, 4.64, 47.19], [-2.38, 7.6, 47.17], [-2.36, 5.29, 47.15], [-0.2, 8.43, 47.15], [0.89, 5.34, 45.31], [-3.45, 8.38, 45.3], [-1.29, 4.52, 45.3], [-5.57, 7.71, 45.27], [-0.18, 8.39, 43.5], [-4.52, 4.51, 43.49], [-2.33, 7.59, 43.46], [-2.36, 5.31, 43.45], [-1.21, 4.63, 41.69], [-5.65, 7.6, 41.65], [0.91, 5.3, 41.65], [-3.47, 8.42, 41.64], [-2.38, 5.34, 39.81], [-0.18, 8.38, 39.79], [-4.56, 4.52, 39.8], [-2.3, 7.71, 39.76], [-3.45, 8.39, 38.0], [-1.25, 4.51, 37.98], [-5.6, 7.59, 37.96], [0.91, 5.31, 37.95], [-4.48, 4.63, 36.18], [-2.38, 7.6, 36.15], [-2.36, 5.3, 36.15], [-0.2, 8.42, 36.13], [0.91, 5.34, 34.28], [-3.48, 8.4, 34.32], [-1.25, 4.49, 34.31], [-5.58, 7.72, 34.26], [-0.27, 8.37, 32.59], [-4.44, 4.47, 32.6], [-2.42, 7.55, 32.51], [-2.36, 5.29, 32.51], [-1.84, 4.49, 30.44], [-5.32, 7.62, 30.87], [0.57, 4.99, 30.58], [-3.24, 8.59, 30.64]], "relaxed_positions_A": [[-4.37, 6.65, 7.4], [-2.18, 7.9, 6.59], [-2.18, 9.22, 8.92], [-4.36, 10.77, 9.06], [-4.36, 6.19, 11.22], [-2.18, 7.74, 11.17], [-2.18, 9.25, 13.38], [-4.36, 10.79, 13.38], [-4.36, 6.17, 15.56], [-2.18, 7.71, 15.56], [-2.18, 9.25, 17.74], [-4.36, 10.79, 17.74], [-4.36, 6.17, 19.91], [-2.18, 7.71, 19.91], [-2.18, 9.25, 22.09], [-4.36, 10.79, 22.09], [-4.39, 6.11, 24.31], [-2.2, 7.65, 24.24], [-2.2, 9.16, 26.41], [-4.33, 10.72, 26.29], [-4.75, 6.17, 28.6], [-2.34, 7.48, 28.56], [-0.01, 0.49, 7.4], [-6.54, 7.9, 6.59], [-6.54, 9.22, 8.92], [0.0, 4.61, 9.06], [-0.0, 0.02, 11.22], [-6.54, 7.74, 11.17], [-6.54, 9.25, 13.38], [0.0, 4.62, 13.38], [0.0, 0.0, 15.56], [-6.54, 7.71, 15.56], [-6.54, 9.25, 17.74], [0.0, 4.62, 17.74], [-8.72, 6.17, 19.91], [-6.54, 7.71, 19.91], [2.18, 3.08, 22.09], [0.0, 4.62, 22.09], [0.01, 0.03, 24.22], [-6.54, 7.71, 24.25], [2.15, 3.12, 26.39], [0.02, 4.76, 26.46], [-8.41, 6.11, 28.38], [-6.64, 8.03, 28.65], [-0.01, 6.65, 7.4], [-2.18, 1.73, 6.59], [-2.18, 3.06, 8.92], [-4.36, 4.61, 9.06], [-0.0, 6.19, 11.22], [-2.18, 1.57, 11.17], [-2.18, 3.08, 13.38], [-4.36, 4.62, 13.38], [0.0, 6.17, 15.56], [-2.18, 1.54, 15.56], [-2.18, 3.08, 17.74], [-4.36, 4.62, 17.74], [0.0, 6.17, 19.91], [-2.18, 1.54, 19.91], [-2.18, 3.08, 22.09], [-4.36, 4.62, 22.09], [0.01, 6.21, 24.25], [-2.16, 1.59, 24.31], [-2.12, 3.2, 26.48], [-4.41, 4.55, 26.51], [0.12, 6.2, 28.75], [-1.95, 1.37, 28.44], [-4.48, 11.5, 51.03], [-6.69, 8.32, 50.95], [2.39, 4.28, 50.3], [0.16, 1.21, 50.38], [-1.26, 2.26, 49.07], [-3.47, 10.73, 49.09], [0.94, 7.63, 49.03], [-5.64, 5.32, 48.97], [2.06, 4.64, 47.22], [-0.19, 1.43, 47.19], [-4.53, 11.46, 47.18], [-6.73, 8.43, 47.17], [-5.65, 5.34, 45.34], [-1.27, 2.22, 45.32], [-3.46, 10.68, 45.32], [0.98, 7.71, 45.29], [-6.71, 8.39, 43.53], [2.03, 4.51, 43.51], [-0.15, 1.42, 43.49], [-4.54, 11.47, 43.47], [-3.38, 10.79, 41.71], [0.9, 7.6, 41.67], [-5.63, 5.3, 41.68], [-1.29, 2.26, 41.66], [-4.56, 11.5, 39.83], [-6.71, 8.38, 39.82], [1.99, 4.51, 39.82], [-0.11, 1.55, 39.79], [-1.27, 2.22, 38.02], [-3.42, 10.67, 38.01], [0.94, 7.59, 37.98], [-5.63, 5.31, 37.97], [2.07, 4.63, 36.2], [-0.19, 1.43, 36.17], [-4.54, 11.46, 36.17], [-6.74, 8.42, 36.16], [-5.68, 5.34, 34.33], [-1.23, 2.21, 34.29], [-3.48, 10.69, 34.3], [0.99, 7.71, 34.3], [-6.7, 8.41, 32.49], [2.07, 4.58, 32.42], [-0.1, 1.36, 32.49], [-4.45, 11.41, 32.36], [-3.38, 10.94, 30.44], [0.98, 7.06, 31.29], [-5.43, 5.25, 30.65], [-1.51, 2.12, 30.79], [-2.3, 5.33, 51.03], [-0.16, 8.32, 50.95], [-4.14, 4.28, 50.3], [-2.02, 7.38, 50.38], [-3.44, 8.42, 49.07], [-1.3, 4.57, 49.09], [-5.6, 7.63, 49.03], [0.9, 5.32, 48.97], [-4.48, 4.64, 47.22], [-2.37, 7.6, 47.19], [-2.35, 5.29, 47.18], [-0.19, 8.43, 47.17], [0.89, 5.34, 45.34], [-3.44, 8.38, 45.32], [-1.28, 4.51, 45.32], [-5.56, 7.71, 45.29], [-0.18, 8.39, 43.53], [-4.51, 4.51, 43.51], [-2.33, 7.59, 43.49], [-2.36, 5.31, 43.47], [-1.2, 4.63, 41.71], [-5.64, 7.6, 41.67], [0.91, 5.3, 41.68], [-3.47, 8.42, 41.66], [-2.38, 5.34, 39.83], [-0.18, 8.38, 39.82], [-4.55, 4.51, 39.82], [-2.29, 7.71, 39.79], [-3.44, 8.39, 38.02], [-1.24, 4.51, 38.01], [-5.6, 7.59, 37.98], [0.91, 5.31, 37.97], [-4.47, 4.63, 36.2], [-2.37, 7.6, 36.17], [-2.36, 5.3, 36.17], [-0.2, 8.42, 36.16], [0.91, 5.33, 34.29], [-3.47, 8.4, 34.34], [-1.23, 4.5, 34.32], [-5.58, 7.72, 34.28], [-0.28, 8.36, 32.61], [-4.45, 4.47, 32.59], [-2.43, 7.55, 32.53], [-2.36, 5.29, 32.52], [-1.85, 4.49, 30.46], [-5.32, 7.62, 30.88], [0.58, 4.98, 30.58], [-3.25, 8.58, 30.66]], "largest_force_eV_per_A": 0.032}, "run_times": ["structure search with the learned potential PET-MAD and D3 (162 atoms): 307 s on 16 vCPUs (AMD EPYC).", "r²SCAN+rVV10 potentials and edges of a bulk crystal in our DFT code, 2 runs (2 to 12 atoms): 8 to 20 s each on 16 vCPUs (AMD EPYC).", "HSE06 band edges of a bulk crystal in our DFT code, 2 runs (2 to 12 atoms): 15 to 51 s each on 16 vCPUs (AMD EPYC).", "r²SCAN+rVV10 relaxation of a slab in our DFT code, 3 runs (66 to 162 atoms): 50 to 233 s each on 16 vCPUs (AMD EPYC).", "r²SCAN+rVV10 single point of a slab in our DFT code, 3 runs (66 to 162 atoms): 29 to 354 s each on 16 vCPUs (AMD EPYC, Intel Xeon)."]}